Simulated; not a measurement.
{"material": "R-3m SrCN₂(01-12) on I4/mmm BaO₂(001)", "family": "junctions of semiconductors and insulators", "design": {"substrate": "BaO2", "film": "SrCN2", "fit": 1}, "method": "One abrupt interface between two stoichiometric slabs in vacuum, at 0 K, with the film strained to the substrate. Indices are on the axes of each space group's standard setting. Each crystal was relaxed beforehand in r²SCAN+rVV10 in VASP. The learned potential PET-MAD ranked its faces and endings, and with D3 chose the arrangement, and but for magnetic metals and some other magnets set the film's thinning and inner displacements and each slab's far face, which DFT holds as they are. r²SCAN+rVV10 in our DFT code (PAW, 480 eV, dipole correction) relaxed up to 6 Å on each side of the interface, and the same atoms of each slab alone, for up to three pairs of endings. The values are those of the pair with the highest work of separation less the cost of its two cuts, which is the potential's less what the bare slabs gain in DFT. Band edges are those of the unstrained bulk crystals in HSE06, plus any spin–orbit shift from r²SCAN in VASP, lined up by the atoms' potentials in each slab's middle, and followed to the interface along any field there.", "check_against_measurements": {"summary": "The valence offsets were compared with published measurements on 103 pairs, whatever face was measured, and the conduction offsets on 40, many of them derived from measured gaps. They were 0.91 and 0.93 eV off (root mean square). Half of the valence offsets were within 0.38 eV, but 19 missed by over 1 eV, and the worst by 3.9 eV. Sorted afterwards, those with a face that is said to be made neutral by a partly filled plane, or with a warning of a field, did no better than predicting no change, and those with a gap of over 6 eV were about 1.2 eV off. The work and the dipole are unchecked. About a fifth of the library was added after this comparison: most of its magnets, ordered alloys and semimetals, every crystal of over 24 atoms, and those with Pr, Nd or a noble gas.", "properties": {"valence offset": {"bar": "missed, with a mean error in a change of 0.92 eV, against a bar of 0.35 and 1.76 for predicting no change", "least_change_taken_as_resolved": "0.95 eV"}, "conduction offset": {"bar": "missed, with a mean error in a change of 0.70 eV, against a bar of 0.35 and 1.42 for predicting no change", "least_change_taken_as_resolved": "0.95 eV"}}}, "known_limit": "Our DFT code often warns that a k-mesh, which is shifted off Γ, lacks the crystal's symmetry. For 107 bulk crystals with that warning, the HSE06 gaps were within 0.1 eV of VASP's. Its effect on the slabs is untested.", "warnings": ["Nothing tests how far the two crystals would react in time, or whether this interface could be grown. Other faces, endings or oxygen contents can give very different values."], "substrate": {"formula": "BaO2", "space_group": "I4/mmm", "lattice_lengths_A": [3.79, 3.79, 6.813], "face": "(001)", "cells_in_the_ending": 1, "outer_planes_before_relaxing": "O, Ba at 0.7 Å, O at 1.5 Å", "on_the_relaxed_bare_face": "each element's outermost atom lies at a depth of 0.0 Å for O and 0.8 Å for Ba", "hse06_gap_eV": 3.86, "r2scan_rvv10_gap_without_spin_orbit_coupling_eV": 2.68, "spin_orbit_coupling_included": true, "bare_ionisation_energy_eV": 5.54, "bare_electron_affinity_eV": 1.68}, "film": {"formula": "SrCN2", "space_group": "R-3m", "lattice_lengths_A": [3.952, 3.952, 15.122], "face": "(01-12)", "cells_in_the_ending": 1, "outer_planes_before_relaxing": "N, SrC at 0.5 Å, N at 1.0 Å", "on_the_relaxed_bare_face": "each element's outermost atom lies at a depth of 0.0 Å for N, 0.3 Å for C and 0.4 Å for Sr", "note": "The lattice lengths are the unstrained crystal's, and the bare levels the strained film's.", "hse06_gap_eV": 4.41, "r2scan_rvv10_gap_without_spin_orbit_coupling_eV": 3.46, "spin_orbit_coupling_included": true, "bare_ionisation_energy_eV": 5.15, "bare_electron_affinity_eV": 0.74}, "fit": "2 cells of SrCN₂(01-12) on 3 of BaO₂(001), with [2-1-10] along [100], in 43.1 Å² and 102 atoms; the film is strained by +2.8% and −4.1% in the plane and +1.7% along its normal", "values": {"valence_offset_eV": 0.35, "conduction_offset_eV": 0.91, "work_of_separation_J_per_m2": 0.71, "shortest_distance_across_A": 2.45, "interface_dipole_eV": -0.04, "alignment": "staggered (type II), with the lower conduction edge in BaO₂ and the higher valence edge in SrCN₂"}, "standard_errors": {}, "definitions": {"valence_offset_eV": "The film's valence edge less the substrate's.", "conduction_offset_eV": "The film's conduction edge less the substrate's.", "work_of_separation_J_per_m2": "The energy to part the interface into two relaxed slabs, with the film still strained.", "shortest_distance_across_A": "The shortest distance between an atom of the substrate and one of the film.", "interface_dipole_eV": "How far joining raises the film's levels against the substrate's, from where a common vacuum level puts them."}, "search": ["the learned potential PET-MAD, with D3's dispersion, relaxed 32 placings, and has a work of separation of 0.71 J/m² for this one", "BaO₂ ends, before relaxing and in one cell of its face, in O, Ba at 0.7 Å, O at 1.5 Å", "SrCN₂ ends, before relaxing and in one cell of its face, in N, SrC at 0.5 Å, N at 1.0 Å"], "other_endings": [], "bonding": "shortest distance across 2.45 Å (Sr–O, the film's atom first); contacts within 1.17 times their covalent radii and 0.7 Å of both atoms' shortest: Sr–O 4.6 per nm² at 2.45–2.64 Å, N–Ba 4.6 per nm² at 2.85–3.10 Å, C–Ba 2.3 per nm² at 3.23 Å", "structure": {"cell_A": [[3.79, 0.0, 0.0], [0.0, 11.371, 0.0], [0.0, 0.0, 50.4]], "symbols": "O Ba O O Ba O O Ba O O Ba O O Ba O O Ba O O Ba O O Ba O O Ba O O Ba O O Ba O O Ba O O Ba O O Ba O O Ba O O Ba O O Ba O O Ba O N Sr C N N Sr C N N Sr C N N Sr C N N Sr C N N Sr C N N Sr C N N Sr C N N Sr C N N Sr C N N Sr C N N Sr C N", "substrate_atoms": 54, "positions_from_the_learned_potential_A": [[3.79, 3.78, 6.74], [1.89, 1.88, 7.49], [3.78, 11.36, 8.23], [1.89, 1.9, 10.13], [3.79, 11.36, 10.87], [1.9, 1.9, 11.61], [3.79, 3.79, 13.53], [1.9, 1.9, 14.27], [0.0, 0.0, 15.02], [1.9, 1.9, 16.93], [0.0, 0.0, 17.68], [1.9, 1.9, 18.42], [3.79, 3.79, 20.34], [1.9, 1.88, 21.09], [0.0, 11.35, 21.83], [1.9, 1.87, 23.76], [0.0, 11.34, 24.61], [1.91, 1.99, 25.24], [3.79, 7.57, 6.74], [1.89, 5.67, 7.49], [3.78, 3.78, 8.23], [1.89, 5.69, 10.13], [3.79, 3.78, 10.87], [1.9, 5.69, 11.61], [3.79, 7.58, 13.53], [1.9, 5.69, 14.27], [0.0, 3.79, 15.02], [1.9, 5.69, 16.93], [0.0, 3.79, 17.68], [1.9, 5.69, 18.42], [3.79, 7.58, 20.34], [1.89, 5.67, 21.04], [0.0, 3.77, 21.82], [1.9, 5.66, 23.6], [0.01, 3.84, 24.42], [1.9, 5.66, 25.09], [3.79, 11.36, 6.74], [1.89, 9.46, 7.49], [3.78, 7.57, 8.23], [1.89, 9.48, 10.13], [3.79, 7.57, 10.87], [1.9, 9.48, 11.61], [3.79, 11.37, 13.53], [1.9, 9.48, 14.27], [0.0, 7.58, 15.02], [1.9, 9.48, 16.93], [0.0, 7.58, 17.68], [1.9, 9.48, 18.42], [3.79, 11.37, 20.34], [1.9, 9.48, 21.09], [0.0, 7.6, 21.83], [1.9, 9.44, 23.9], [0.01, 7.48, 24.42], [1.9, 9.33, 25.39], [1.9, 6.09, 43.66], [0.01, 4.48, 43.29], [1.9, 7.26, 43.35], [1.9, 8.45, 42.99], [0.01, 4.52, 40.72], [1.9, 2.79, 40.31], [0.01, 5.64, 40.24], [0.01, 6.77, 39.75], [1.91, 3.07, 37.72], [0.01, 6.98, 37.12], [1.91, 4.14, 37.13], [1.91, 5.21, 36.53], [0.02, 7.3, 34.55], [1.91, 5.53, 33.95], [0.02, 2.69, 33.95], [0.01, 3.76, 33.36], [1.92, 5.73, 31.3], [0.03, 4.05, 30.72], [1.9, 6.86, 30.85], [1.88, 8.0, 30.39], [0.02, 4.06, 27.82], [1.89, 8.11, 27.79], [0.0, 5.28, 27.6], [3.79, 6.48, 27.43], [1.9, 0.4, 43.66], [0.01, 10.16, 43.29], [1.9, 1.58, 43.35], [1.9, 2.76, 42.99], [0.01, 10.2, 40.72], [1.9, 8.48, 40.31], [0.01, 11.33, 40.24], [0.01, 1.09, 39.75], [1.91, 8.75, 37.72], [0.01, 1.3, 37.12], [1.91, 9.83, 37.13], [1.91, 10.9, 36.53], [0.02, 1.62, 34.55], [1.91, 11.22, 33.95], [0.02, 8.38, 33.95], [0.01, 9.45, 33.36], [1.88, 0.1, 31.33], [3.78, 9.72, 30.83], [1.9, 1.21, 30.81], [1.93, 2.32, 30.29], [3.78, 9.74, 28.28], [1.91, 2.3, 27.69], [0.0, 10.88, 27.84], [0.02, 0.64, 27.37]], "relaxed_positions_A": [[3.79, 3.78, 6.74], [1.89, 1.88, 7.49], [3.78, 11.36, 8.23], [1.89, 1.9, 10.13], [3.79, 11.36, 10.87], [1.9, 1.9, 11.61], [3.79, 3.79, 13.53], [1.9, 1.9, 14.27], [0.0, 0.0, 15.02], [1.9, 1.9, 16.93], [0.0, 0.0, 17.68], [1.9, 1.9, 18.42], [3.79, 3.79, 20.34], [1.9, 1.88, 21.1], [0.0, 11.35, 21.83], [1.9, 1.86, 23.78], [0.0, 11.35, 24.63], [1.9, 2.0, 25.25], [3.79, 7.57, 6.74], [1.89, 5.67, 7.49], [3.78, 3.78, 8.23], [1.89, 5.69, 10.13], [3.79, 3.78, 10.87], [1.9, 5.69, 11.61], [3.79, 7.58, 13.53], [1.9, 5.69, 14.27], [0.0, 3.79, 15.02], [1.9, 5.69, 16.93], [0.0, 3.79, 17.68], [1.9, 5.69, 18.42], [3.79, 7.58, 20.34], [1.9, 5.68, 21.05], [0.0, 3.77, 21.81], [1.9, 5.65, 23.63], [0.0, 3.84, 24.43], [1.9, 5.66, 25.11], [3.79, 11.36, 6.74], [1.89, 9.46, 7.49], [3.78, 7.57, 8.23], [1.89, 9.48, 10.13], [3.79, 7.57, 10.87], [1.9, 9.48, 11.61], [3.79, 11.37, 13.53], [1.9, 9.48, 14.27], [0.0, 7.58, 15.02], [1.9, 9.48, 16.93], [0.0, 7.58, 17.68], [1.9, 9.48, 18.42], [3.79, 11.37, 20.34], [1.9, 9.48, 21.11], [0.0, 7.6, 21.82], [1.9, 9.44, 23.92], [0.0, 7.48, 24.44], [1.9, 9.32, 25.4], [1.9, 6.11, 43.62], [0.0, 4.5, 43.25], [1.9, 7.28, 43.31], [1.9, 8.47, 42.95], [0.0, 4.54, 40.68], [1.9, 2.81, 40.27], [0.0, 5.66, 40.2], [0.0, 6.79, 39.71], [1.91, 3.09, 37.68], [0.01, 7.0, 37.08], [1.91, 4.16, 37.08], [1.9, 5.23, 36.49], [0.01, 7.32, 34.51], [1.9, 5.55, 33.91], [0.01, 2.71, 33.91], [0.01, 3.78, 33.31], [1.91, 5.74, 31.27], [0.01, 4.06, 30.7], [1.9, 6.88, 30.82], [1.9, 8.02, 30.37], [0.01, 4.09, 27.84], [1.9, 8.13, 27.76], [0.01, 5.31, 27.61], [3.79, 6.51, 27.38], [1.9, 0.42, 43.62], [0.0, 10.18, 43.25], [1.9, 1.59, 43.31], [1.9, 2.78, 42.95], [0.0, 10.22, 40.68], [1.9, 8.5, 40.27], [0.0, 11.35, 40.2], [0.0, 1.1, 39.71], [1.91, 8.77, 37.68], [0.01, 1.32, 37.08], [1.91, 9.85, 37.08], [1.9, 10.92, 36.49], [0.01, 1.64, 34.51], [1.9, 11.24, 33.91], [0.01, 8.4, 33.91], [0.01, 9.47, 33.31], [1.9, 0.11, 31.3], [3.79, 9.74, 30.81], [1.9, 1.23, 30.79], [1.91, 2.35, 30.28], [3.79, 9.75, 28.26], [1.91, 2.33, 27.68], [0.01, 10.9, 27.84], [0.01, 0.67, 27.39]], "largest_force_eV_per_A": 0.029}, "notes_on_the_results": {"warnings": ["In the slab of SrCN₂, the elements' potentials have shifted from the bulk's by amounts that differ by 0.27 eV, and their mean places its edges."]}, "run_times": ["structure search with the learned potential PET-MAD and D3 (102 atoms): 317 s on 16 vCPUs (AMD EPYC).", "r²SCAN+rVV10 potentials and edges of a bulk crystal in our DFT code, 2 runs (3 to 4 atoms): 4 to 8 s each on 16 vCPUs (AMD EPYC, Intel Xeon).", "HSE06 band edges of a bulk crystal in our DFT code, 2 runs (3 to 4 atoms): 6 to 8 s each on 16 vCPUs (AMD EPYC).", "r²SCAN+rVV10 relaxation of a slab in our DFT code, 3 runs (48 to 102 atoms): 27 to 173 s each on 16 vCPUs (AMD EPYC, Intel Xeon).", "r²SCAN+rVV10 single point of a slab in our DFT code, 3 runs (48 to 102 atoms): 16 to 85 s each on 16 vCPUs (AMD EPYC, Intel Xeon)."]}